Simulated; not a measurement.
{"formula": "Sc2SeS", "space_group": "P6_3/mmc", "property": "Bader charges", "method": {"name": "r²SCAN, with Bader's analysis of the density", "program": "our DFT code", "known_error": "In our tests on over 100 crystals, our DFT code's and VASP's mean charges of an element differed by 0.01 e in the median, and by about 0.3 e at most, in perchlorates, where our DFT code's match a calculation with all the electrons."}, "notes": ["A Bader charge is not an oxidation state: in a salt it's usually smaller, and in an alloy it also counts how the atoms share the space.", "Our own script averages the atoms' charges, and gives any maximum of the density on a bond between two like atoms of a non-metal or metalloid to those atoms.", "Electrons between the atoms, as in an electride, count as an atom's unless the density has a maximum there."], "caution": "The crystal's structure or ground state is in some doubt; see the notes after the results.", "values": {"mean_charges_e": {"Sc": 1.59, "Se": -1.44, "S": -1.75}, "mean_basin_volumes_Å3": {"Sc": 11.0, "Se": 28.8, "S": 24.8}}, "structure": {"cell": {"a": 3.722, "c": 12.607}, "sites": [["Sc", "4f", "1/3", "2/3", 0.6101], ["Se", "2c", "1/3", "2/3", 0.25], ["S", "2a", 0, 0, 0]], "relaxed_in": "r²SCAN", "starting_structure": "a guess, made by putting other elements into another crystal's structure, and relaxing or resizing it with learned potentials"}, "ground_state": {"method": "r²SCAN", "program": "our DFT code", "energy_above_hull_meV_per_atom": 0, "magnetic_order": "none"}, "notes_on_the_results": {"notes": ["The remaining notes are on the crystal's structure and ground state.", "Learned potentials relaxed some other structures of this formula and put them higher, and DFT didn't calculate them, so one may still be lower."]}, "run_times": {"this_property": ["Our DFT code, r²SCAN single point with Bader charges (8 atoms, 676 k-points): 14 s on 4 vCPUs (AMD EPYC)."]}}